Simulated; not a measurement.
{"series": "Thermal ALD on Pt(111) from Pt(MeCp)(CH3)3", "what_changes": "the co-reactant", "about": "These values are gathered from the members' own records, and the series may have further members that aren't given here. A pair of members is compared in the methods that have both. The methods disagree on it if two put it in opposite orders, each by more than any stated margin, and it's otherwise too close to tell if one is within that margin. Signs are counted likewise. A percentage is null where the mean size is within the margin. Agreement between methods doesn't show that they're right.", "quantities": [{"quantity": "the lowest temperature at which the film grows, limited or not, in K", "methods_and_checks": ["Our own mean-field simulations of thermal ALD on one face of the film, every 25 °C from 50 to 650 °C, with rate constants from plane-wave DFT: rev-vdW-DF2's structures and vibrations, and each functional's single points. Doses are 10 Pa of the precursor for 2 s and 100 Pa of each co-reactant for 10 s. optB88-vdW is close kin to rev-vdW-DF2, and RPBE has no dispersion, which can give a molecule a false barrier to landing. The model has only the film's own surface and buries free carbon only where a quantity says so, so it can miss the decomposition that ends a real window. It assumes that by-products never return, so that an uphill cycle can run, that a dose of Si or B limits itself, and that just one layer of a compound film can react in a cycle, and mixes freely. It also assumes that H and a co-reactant's own species don't crowd the precursor's, though in DFT's layers they do. Many windows rest on that, so a note gives rev-vdW-DF2's value with shared crowding where it differs. Each cycle has its own list of steps, whose choice can change a carbon-bearing precursor's growth hundreds of times, and decide whether there is any. A full layer can jam, since a step's products need their whole size in it, which can give a false lack of growth. Growth can be very sensitive to those sizes: making one residue 7% smaller cut one cycle's a hundredfold, and giving fragments that differ only in H their own sizes, in place of one, moved some onsets by over 200 K, in several functionals alike. Growth counts as the film's where it's near its composition, the precursor doesn't go on depositing with its residues, and no one foreign solid stays favoured, with over one atom a nm² of its foreign elements on the face, through all the doses (in unlimited growth, the precursor's) of the last cycle, or of most of the last ones where they swing. One usually is after some dose, so a real film may be impure. Growth doesn't count as self-limited where a longer dose of the precursor, or of a co-reactant with Al or Zn, was found to raise the deposit steeply, to several layers. All four functionals put every checked deposition from a halide, a carbonyl or RuO4 too far uphill, by about half of its enthalpy's mean size, so a lack of growth, or etching, may be false even where they agree. This model missed our pass mark against published processes (70% of each outcome right, and temperatures within 50 K, better than guessing their median and 75% in order). So did an earlier version, whose cases guided its changes. It ran at its own doses, on flat faces, and is fitted to no case, but wasn't built blind to any. Growth counted, self-limited or not, at any temperature that the paper tried, unless one foreign solid stayed favoured. The figures are rev-vdW-DF2's. Its new cases are too few for a pass. Of 6 processes that grew the metal, it grew it in 3, but all of those are just old cases with one more dose. In 6 that grew an oxide or a nitride, it grew no metal, but nothing else either. For 7 precursors, its temperatures of decomposition were a mean 219 K from the published ones (42% of the absolute temperature; +162 K with its sign), or 120 K (23%; +40 K) if their carbon can become graphite, against 85 K for guessing their median. Many of the published ones are only upper bounds, and one is disputed. On the old cases, which are no test of the changes, it grew the metal in 19 of the 24 that did (RPBE in 4, and rev-vdW-DF2 in 2 if every adsorbate crowds every other), and wrongly in 3 of the 11 that didn't. It was off by 78 K (16%; +58 K) in 18 lowest reported temperatures of growth, against 47 K for guessing, and by 267 K (50%; +255 K) in 8 of decomposition, or 126 K (24%; +37 K) with graphite, against 86 K. Temperatures outside 50 to 650 °C count as those ends, and without graphite 9 of the 15 precursors didn't decompose below 650 °C. Most of the processes that grew the metal burn the ligands of Ru, Rh or Ir, and none confirms the model's growth from a chloride, or of a silicide or an aluminide. The model also missed our pass mark on published processes for Co, Cu, Ni, Pt, W and four nitrides, with no silicide or aluminide among them. They were listed beforehand, but the model was then changed after runs on closely related cycles, and a few weren't calculated. In rev-vdW-DF2 it grew the metal in 13 of 15 that did (7 if every adsorbate crowds every other, and 4 in RPBE), though two of those were only a Cu precursor's own decomposition. The count stayed at 13 until more of nitrogen's steps were added, which made it 14, but that came after these results had been seen, so the gain is no test. It grew the metal in just 2 of 12 more that had been set aside as poorer tests. It grew a conducting nitride in 2 of 10 that did, and only from 450 °C. Of 28 that gave an oxide, another nitride or nothing, it wrongly grew the conductor in 11 (4 with that crowding), and nothing in 14. With O₂ or O₃ as the only co-reactant, all 12 processes of Co, Cu, Ni and W really gave oxides, but it gave the metal in 7. It was off by a mean 122 K (23% of the absolute temperature; +89 K with its sign) in 11 lowest reported temperatures of growth, most of all on the nitrides, against 79 K for guessing their median. In 11 temperatures of decomposition, many only bounds and none on Cu or Ni, it was off by 264 K (51%; +264 K), or 135 K (26%; +84 K) with graphite, against 66 K. Those figures count as 650 °C the 2 that didn't grow below that, and the 7 that didn't decompose (1 with graphite)."], "members": [{"member": "(CH3)2NNH2", "note": "None up to 923 K in rev-vdW-DF2, r²SCAN+rVV10, optB88-vdW and RPBE. With shared crowding, 848 K. The cycles already deposit from 923 K in rev-vdW-DF2 (solid C), 873 K in r²SCAN+rVV10 (solid C) and 773 K in optB88-vdW (solid C), and only the favouring of that solid keeps this from counting. How much of it would form wasn't calculated. The precursor's carbon has no sink in the model's main runs, so any that stays shuts the face, and limits the growth by assumption. A lack of deposition by the precursor alone, or a window's upper end, is therefore no sign that it's stable. In the other limit, if its carbon can also become graphite with no barrier, which may be too easy, the precursor alone first goes on depositing at 425 °C in rev-vdW-DF2. Only bare C atoms and chains become graphite, so any other fragments can jam the face, and delay that by over 100 K. "}, {"member": "(CH3)3CNH2", "note": "None up to 923 K in rev-vdW-DF2, r²SCAN+rVV10, optB88-vdW and RPBE. The precursor's carbon has no sink in the model's main runs, so any that stays shuts the face, and limits the growth by assumption. A lack of deposition by the precursor alone, or a window's upper end, is therefore no sign that it's stable. In the other limit, if its carbon can also become graphite with no barrier, which may be too easy, the precursor alone first goes on depositing at 425 °C in rev-vdW-DF2. Only bare C atoms and chains become graphite, so any other fragments can jam the face, and delay that by over 100 K."}, {"member": "CH3CH(CH3)OH", "note": "None up to 923 K in rev-vdW-DF2, r²SCAN+rVV10, optB88-vdW and RPBE. The cycles already deposit from 873 K in optB88-vdW (solid C), and only the favouring of that solid keeps this from counting. How much of it would form wasn't calculated. The precursor's carbon has no sink in the model's main runs, so any that stays shuts the face, and limits the growth by assumption. A lack of deposition by the precursor alone, or a window's upper end, is therefore no sign that it's stable. In the other limit, if its carbon can also become graphite with no barrier, which may be too easy, the precursor alone first goes on depositing at 425 °C in rev-vdW-DF2. Only bare C atoms and chains become graphite, so any other fragments can jam the face, and delay that by over 100 K."}, {"member": "CH3CH2I and then H2", "note": "None up to 923 K in RPBE. With shared crowding, 773 K. How much of it would form wasn't calculated. The precursor's carbon has no sink in the model's main runs, so any that stays shuts the face, and limits the growth by assumption. A lack of deposition by the precursor alone, or a window's upper end, is therefore no sign that it's stable. In the other limit, if its carbon can also become graphite with no barrier, which may be too easy, the precursor alone first goes on depositing at 425 °C in rev-vdW-DF2. Only bare C atoms and chains become graphite, so any other fragments can jam the face, and delay that by over 100 K. ", "rev-vdW-DF2": 748.0, "optB88-vdW": 398.0}, {"member": "CH3CH2OH", "note": "None up to 923 K in rev-vdW-DF2, r²SCAN+rVV10, optB88-vdW and RPBE. The cycles already deposit from 923 K in optB88-vdW (solid C), and only the favouring of that solid keeps this from counting. How much of it would form wasn't calculated. The precursor's carbon has no sink in the model's main runs, so any that stays shuts the face, and limits the growth by assumption. A lack of deposition by the precursor alone, or a window's upper end, is therefore no sign that it's stable. In the other limit, if its carbon can also become graphite with no barrier, which may be too easy, the precursor alone first goes on depositing at 425 °C in rev-vdW-DF2. Only bare C atoms and chains become graphite, so any other fragments can jam the face, and delay that by over 100 K."}, {"member": "CH3OH", "note": "None up to 923 K in rev-vdW-DF2, r²SCAN+rVV10, optB88-vdW and RPBE. The cycles already deposit from 873 K in rev-vdW-DF2 (solid C) and 823 K in optB88-vdW (solid C), and only the favouring of that solid keeps this from counting. How much of it would form wasn't calculated. The precursor's carbon has no sink in the model's main runs, so any that stays shuts the face, and limits the growth by assumption. A lack of deposition by the precursor alone, or a window's upper end, is therefore no sign that it's stable. In the other limit, if its carbon can also become graphite with no barrier, which may be too easy, the precursor alone first goes on depositing at 425 °C in rev-vdW-DF2. Only bare C atoms and chains become graphite, so any other fragments can jam the face, and delay that by over 100 K."}, {"member": "H2", "note": "None up to 923 K in RPBE. With shared crowding, 748 K. The cycles already deposit from 623 K in rev-vdW-DF2 (solid C) and 648 K in optB88-vdW (solid C), and only the favouring of that solid keeps this from counting. How much of it would form wasn't calculated. The precursor's carbon has no sink in the model's main runs, so any that stays shuts the face, and limits the growth by assumption. A lack of deposition by the precursor alone, or a window's upper end, is therefore no sign that it's stable. In the other limit, if its carbon can also become graphite with no barrier, which may be too easy, the precursor alone first goes on depositing at 425 °C in rev-vdW-DF2. Only bare C atoms and chains become graphite, so any other fragments can jam the face, and delay that by over 100 K. ", "rev-vdW-DF2": 723.0, "r²SCAN+rVV10": 573.0, "optB88-vdW": 773.0}, {"member": "H2O", "note": "None up to 923 K in RPBE. With shared crowding, none. The cycles already deposit from 648 K in rev-vdW-DF2 (solid C) and 648 K in optB88-vdW (solid C), and only the favouring of that solid keeps this from counting. How much of it would form wasn't calculated. The precursor's carbon has no sink in the model's main runs, so any that stays shuts the face, and limits the growth by assumption. A lack of deposition by the precursor alone, or a window's upper end, is therefore no sign that it's stable. In the other limit, if its carbon can also become graphite with no barrier, which may be too easy, the precursor alone first goes on depositing at 425 °C in rev-vdW-DF2. Only bare C atoms and chains become graphite, so any other fragments can jam the face, and delay that by over 100 K. At 450 °C in r²SCAN+rVV10 the cycles don't settle, but swing, and their mean is given. Such swings need the model's uniform layer, and may not be real.", "rev-vdW-DF2": 723.0, "r²SCAN+rVV10": 723.0, "optB88-vdW": 723.0}, {"member": "H2O2", "note": "None up to 923 K in RPBE. With shared crowding, 548 K. The cycles already deposit from 373 K in rev-vdW-DF2 (solid C), 448 K in r²SCAN+rVV10 (solid C) and 373 K in optB88-vdW (solid C), and only the favouring of that solid keeps this from counting. How much of it would form wasn't calculated. At 300 °C rev-vdW-DF2 favours solid C after Pt(MeCp)(CH3)3, by 0.99 eV an atom; and Pt3O4 after H2O2, by 0.27 eV an atom. The model keeps such atoms on top, for another dose to remove, so a real film may be less pure, or that solid. The precursor's carbon has no sink in the model's main runs, so any that stays shuts the face, and limits the growth by assumption. A lack of deposition by the precursor alone, or a window's upper end, is therefore no sign that it's stable. In the other limit, if its carbon can also become graphite with no barrier, which may be too easy, the precursor alone first goes on depositing at 425 °C in rev-vdW-DF2. Only bare C atoms and chains become graphite, so any other fragments can jam the face, and delay that by over 100 K. PtO2 leaves as fast as its vapour pressure in the model allows at 425 to 525 °C in rev-vdW-DF2; 625 to 650 °C in r²SCAN+rVV10; 450 to 600 °C in optB88-vdW. That rate is an upper bound, and the pressure can be several powers of ten off, so any etching, onset or end of growth there is unsure. Up to 400 °C the film is etched as PtO2 in only some functionals (225 to 400 °C in RPBE), so that may be their error. At 225 °C that gas's vapour pressure is about 1e-15 Pa in rev-vdW-DF2, 1e-23 Pa in r²SCAN+rVV10, 1e-16 Pa in optB88-vdW and 1e0 Pa in RPBE. Near or below the simulated amounts of O*, DFT's layers rebuild the face or react, so their saturation is unsure, and a real face may go on reacting.", "rev-vdW-DF2": 448.0, "r²SCAN+rVV10": 498.0, "optB88-vdW": 448.0}, {"member": "HCHO", "note": "None up to 923 K in rev-vdW-DF2, r²SCAN+rVV10, optB88-vdW and RPBE. The cycles already deposit from 848 K in rev-vdW-DF2 (solid C), 898 K in r²SCAN+rVV10 (solid C) and 798 K in optB88-vdW (solid C), and only the favouring of that solid keeps this from counting. How much of it would form wasn't calculated. The precursor's carbon has no sink in the model's main runs, so any that stays shuts the face, and limits the growth by assumption. A lack of deposition by the precursor alone, or a window's upper end, is therefore no sign that it's stable. In the other limit, if its carbon can also become graphite with no barrier, which may be too easy, the precursor alone first goes on depositing at 425 °C in rev-vdW-DF2. Only bare C atoms and chains become graphite, so any other fragments can jam the face, and delay that by over 100 K."}, {"member": "HCOOH", "note": "None up to 923 K in RPBE. With shared crowding, 698 K. How much of it would form wasn't calculated. The precursor's carbon has no sink in the model's main runs, so any that stays shuts the face, and limits the growth by assumption. A lack of deposition by the precursor alone, or a window's upper end, is therefore no sign that it's stable. In the other limit, if its carbon can also become graphite with no barrier, which may be too easy, the precursor alone first goes on depositing at 425 °C in rev-vdW-DF2. Only bare C atoms and chains become graphite, so any other fragments can jam the face, and delay that by over 100 K.", "rev-vdW-DF2": 723.0, "r²SCAN+rVV10": 823.0, "optB88-vdW": 748.0}, {"member": "HI and then H2", "note": "None up to 923 K in RPBE. With shared crowding, 748 K. The cycles already deposit from 623 K in rev-vdW-DF2 (solid C) and 648 K in optB88-vdW (solid C), and only the favouring of that solid keeps this from counting. How much of it would form wasn't calculated. The precursor's carbon has no sink in the model's main runs, so any that stays shuts the face, and limits the growth by assumption. A lack of deposition by the precursor alone, or a window's upper end, is therefore no sign that it's stable. In the other limit, if its carbon can also become graphite with no barrier, which may be too easy, the precursor alone first goes on depositing at 425 °C in rev-vdW-DF2. Only bare C atoms and chains become graphite, so any other fragments can jam the face, and delay that by over 100 K. At 350 °C in r²SCAN+rVV10 the cycles don't settle, but swing, and their mean is given. Such swings need the model's uniform layer, and may not be real.", "rev-vdW-DF2": 723.0, "r²SCAN+rVV10": 573.0, "optB88-vdW": 773.0}, {"member": "N2H4", "note": "None up to 923 K in RPBE. With shared crowding, 823 K. The cycles already deposit from 623 K in rev-vdW-DF2 (solid C) and 598 K in optB88-vdW (solid C), and only the favouring of that solid keeps this from counting. How much of it would form wasn't calculated. At 400 °C rev-vdW-DF2 favours solid C after Pt(MeCp)(CH3)3, by 0.91 eV an atom. The model keeps such atoms on top, for another dose to remove, so a real film may be less pure, or that solid. The precursor's carbon has no sink in the model's main runs, so any that stays shuts the face, and limits the growth by assumption. A lack of deposition by the precursor alone, or a window's upper end, is therefore no sign that it's stable. In the other limit, if its carbon can also become graphite with no barrier, which may be too easy, the precursor alone first goes on depositing at 425 °C in rev-vdW-DF2. Only bare C atoms and chains become graphite, so any other fragments can jam the face, and delay that by over 100 K. ", "rev-vdW-DF2": 648.0, "r²SCAN+rVV10": 573.0, "optB88-vdW": 698.0}, {"member": "N2O", "note": "None up to 923 K in RPBE. With shared crowding, 923 K. The cycles already deposit from 573 K in rev-vdW-DF2 (solid C), 598 K in r²SCAN+rVV10 (solid C) and 523 K in optB88-vdW (solid C), and only the favouring of that solid keeps this from counting. How much of it would form wasn't calculated. At 400 °C rev-vdW-DF2 favours solid C after Pt(MeCp)(CH3)3, by 0.92 eV an atom. The model keeps such atoms on top, for another dose to remove, so a real film may be less pure, or that solid. The precursor's carbon has no sink in the model's main runs, so any that stays shuts the face, and limits the growth by assumption. A lack of deposition by the precursor alone, or a window's upper end, is therefore no sign that it's stable. In the other limit, if its carbon can also become graphite with no barrier, which may be too easy, the precursor alone first goes on depositing at 425 °C in rev-vdW-DF2. Only bare C atoms and chains become graphite, so any other fragments can jam the face, and delay that by over 100 K.", "r²SCAN+rVV10": 698.0, "optB88-vdW": 648.0}, {"member": "NH3", "note": "None up to 923 K in RPBE. With shared crowding, 773 K. The cycles already deposit from 648 K in rev-vdW-DF2 (solid C) and 598 K in optB88-vdW (solid C), and only the favouring of that solid keeps this from counting. How much of it would form wasn't calculated. The precursor's carbon has no sink in the model's main runs, so any that stays shuts the face, and limits the growth by assumption. A lack of deposition by the precursor alone, or a window's upper end, is therefore no sign that it's stable. In the other limit, if its carbon can also become graphite with no barrier, which may be too easy, the precursor alone first goes on depositing at 425 °C in rev-vdW-DF2. Only bare C atoms and chains become graphite, so any other fragments can jam the face, and delay that by over 100 K. At 450 °C in r²SCAN+rVV10 the cycles don't settle, but swing, and their mean is given. Such swings need the model's uniform layer, and may not be real.", "rev-vdW-DF2": 698.0, "r²SCAN+rVV10": 723.0, "optB88-vdW": 723.0}, {"member": "NH3 and then H2", "note": "None up to 923 K in RPBE. With shared crowding, 373 K. The cycles already deposit from 598 K in rev-vdW-DF2 (solid C) and 648 K in optB88-vdW (solid C), and only the favouring of that solid keeps this from counting. How much of it would form wasn't calculated. At 400 °C rev-vdW-DF2 favours solid C after Pt(MeCp)(CH3)3, by 0.95 eV an atom; and C after NH3, by 0.06 eV an atom. The model keeps such atoms on top, for another dose to remove, so a real film may be less pure, or that solid. The precursor's carbon has no sink in the model's main runs, so any that stays shuts the face, and limits the growth by assumption. A lack of deposition by the precursor alone, or a window's upper end, is therefore no sign that it's stable. In the other limit, if its carbon can also become graphite with no barrier, which may be too easy, the precursor alone first goes on depositing at 425 °C in rev-vdW-DF2. Only bare C atoms and chains become graphite, so any other fragments can jam the face, and delay that by over 100 K. ", "r²SCAN+rVV10": 573.0, "optB88-vdW": 698.0}, {"member": "O2", "note": "None up to 923 K in RPBE. With shared crowding, 573 K. The cycles already deposit from 448 K in rev-vdW-DF2 (solid C), 548 K in r²SCAN+rVV10 (solid C) and 448 K in optB88-vdW (solid C), and only the favouring of that solid keeps this from counting. How much of it would form wasn't calculated. At 325 °C rev-vdW-DF2 favours solid C after Pt(MeCp)(CH3)3, by 0.99 eV an atom; and Pt3O4 after O2, by 0.10 eV an atom. The model keeps such atoms on top, for another dose to remove, so a real film may be less pure, or that solid. The precursor's carbon has no sink in the model's main runs, so any that stays shuts the face, and limits the growth by assumption. A lack of deposition by the precursor alone, or a window's upper end, is therefore no sign that it's stable. In the other limit, if its carbon can also become graphite with no barrier, which may be too easy, the precursor alone first goes on depositing at 425 °C in rev-vdW-DF2. Only bare C atoms and chains become graphite, so any other fragments can jam the face, and delay that by over 100 K. PtO2 leaves as fast as its vapour pressure in the model allows at 450 to 500 °C in optB88-vdW. That rate is an upper bound, and the pressure can be several powers of ten off, so any etching, onset or end of growth there is unsure. Up to 400 °C the film is etched as PtO2 in only some functionals (300 to 400 °C in RPBE), so that may be their error. At 300 °C that gas's vapour pressure is about 1e-11 Pa in rev-vdW-DF2, 1e-18 Pa in r²SCAN+rVV10, 1e-12 Pa in optB88-vdW and 1e2 Pa in RPBE.", "rev-vdW-DF2": 523.0, "r²SCAN+rVV10": 623.0, "optB88-vdW": 523.0}, {"member": "O2 and then CH3OH", "note": "None up to 923 K in RPBE. With shared crowding, 573 K. The cycles already deposit from 473 K in rev-vdW-DF2 (solid C), 548 K in r²SCAN+rVV10 (solid C) and 448 K in optB88-vdW (solid C), and only the favouring of that solid keeps this from counting. How much of it would form wasn't calculated. At 325 °C rev-vdW-DF2 favours solid C after Pt(MeCp)(CH3)3, by 0.99 eV an atom; and Pt3O4 after O2, by 0.10 eV an atom; and C after CH3OH, by 0.09 eV an atom. The model keeps such atoms on top, for another dose to remove, so a real film may be less pure, or that solid. Its outcome depends on steps whose tops weren't found. The precursor's carbon has no sink in the model's main runs, so any that stays shuts the face, and limits the growth by assumption. A lack of deposition by the precursor alone, or a window's upper end, is therefore no sign that it's stable. In the other limit, if its carbon can also become graphite with no barrier, which may be too easy, the precursor alone first goes on depositing at 425 °C in rev-vdW-DF2. Only bare C atoms and chains become graphite, so any other fragments can jam the face, and delay that by over 100 K. PtO2 leaves as fast as its vapour pressure in the model allows at 450 to 500 °C in optB88-vdW. That rate is an upper bound, and the pressure can be several powers of ten off, so any etching, onset or end of growth there is unsure. Up to 400 °C the film is etched as PtO2 in only some functionals (300 to 400 °C in RPBE), so that may be their error. At 300 °C that gas's vapour pressure is about 1e-11 Pa in rev-vdW-DF2, 1e-18 Pa in r²SCAN+rVV10, 1e-12 Pa in optB88-vdW and 1e2 Pa in RPBE.", "rev-vdW-DF2": 523.0, "r²SCAN+rVV10": 623.0, "optB88-vdW": 523.0}, {"member": "O2 and then H2", "note": "None up to 923 K in RPBE. With shared crowding, 523 K. The cycles already deposit from 448 K in optB88-vdW (solid C), and only the favouring of that solid keeps this from counting. How much of it would form wasn't calculated. At 300 °C rev-vdW-DF2 favours solid C after Pt(MeCp)(CH3)3, by 0.99 eV an atom; and Pt3O4 after O2, by 0.12 eV an atom. The model keeps such atoms on top, for another dose to remove, so a real film may be less pure, or that solid. The precursor's carbon has no sink in the model's main runs, so any that stays shuts the face, and limits the growth by assumption. A lack of deposition by the precursor alone, or a window's upper end, is therefore no sign that it's stable. In the other limit, if its carbon can also become graphite with no barrier, which may be too easy, the precursor alone first goes on depositing at 425 °C in rev-vdW-DF2. Only bare C atoms and chains become graphite, so any other fragments can jam the face, and delay that by over 100 K. PtO2 leaves as fast as its vapour pressure in the model allows at 450 to 500 °C in optB88-vdW. That rate is an upper bound, and the pressure can be several powers of ten off, so any etching, onset or end of growth there is unsure. Up to 400 °C the film is etched as PtO2 in only some functionals (325 to 400 °C in RPBE), so that may be their error. At 325 °C that gas's vapour pressure is about 1e-10 Pa in rev-vdW-DF2, 1e-17 Pa in r²SCAN+rVV10, 1e-11 Pa in optB88-vdW and 1e3 Pa in RPBE.", "rev-vdW-DF2": 448.0, "r²SCAN+rVV10": 523.0, "optB88-vdW": 523.0}, {"member": "O2 and then NH3", "note": "None up to 923 K in RPBE. The cycles already deposit from 448 K in rev-vdW-DF2 (solid C) and 448 K in optB88-vdW (solid C), and only the favouring of that solid keeps this from counting. How much of it would form wasn't calculated. At 350 °C rev-vdW-DF2 favours solid C after Pt(MeCp)(CH3)3, by 0.94 eV an atom; and Pt3O4 after O2, by 0.08 eV an atom. The model keeps such atoms on top, for another dose to remove, so a real film may be less pure, or that solid. The precursor's carbon has no sink in the model's main runs, so any that stays shuts the face, and limits the growth by assumption. A lack of deposition by the precursor alone, or a window's upper end, is therefore no sign that it's stable. In the other limit, if its carbon can also become graphite with no barrier, which may be too easy, the precursor alone first goes on depositing at 425 °C in rev-vdW-DF2. Only bare C atoms and chains become graphite, so any other fragments can jam the face, and delay that by over 100 K. PtO2 leaves as fast as its vapour pressure in the model allows at 450 to 500 °C in optB88-vdW. That rate is an upper bound, and the pressure can be several powers of ten off, so any etching, onset or end of growth there is unsure. Up to 400 °C the film is etched as PtO2 in only some functionals (325 and 400 °C in RPBE), so that may be their error. At 325 °C that gas's vapour pressure is about 1e-10 Pa in rev-vdW-DF2, 1e-17 Pa in r²SCAN+rVV10, 1e-11 Pa in optB88-vdW and 1e3 Pa in RPBE.", "rev-vdW-DF2": 548.0, "r²SCAN+rVV10": 573.0, "optB88-vdW": 523.0}, {"member": "O3", "note": "None up to 923 K in RPBE. With shared crowding, 548 K. The cycles already deposit from 323 K in rev-vdW-DF2 (solid PtO2), 323 K in r²SCAN+rVV10 (solid PtO2) and 323 K in optB88-vdW (solid Pt3O4), and only the favouring of that solid keeps this from counting. How much of it would form wasn't calculated. At 275 °C rev-vdW-DF2 favours solid C after Pt(MeCp)(CH3)3, by 0.96 eV an atom; and PtO2 after O3, by 0.70 eV an atom. The model keeps such atoms on top, for another dose to remove, so a real film may be less pure, or that solid. Its outcome depends on steps whose tops weren't found. The precursor's carbon has no sink in the model's main runs, so any that stays shuts the face, and limits the growth by assumption. A lack of deposition by the precursor alone, or a window's upper end, is therefore no sign that it's stable. In the other limit, if its carbon can also become graphite with no barrier, which may be too easy, the precursor alone first goes on depositing at 425 °C in rev-vdW-DF2. Only bare C atoms and chains become graphite, so any other fragments can jam the face, and delay that by over 100 K. PtO2 leaves as fast as its vapour pressure in the model allows at 425 to 650 °C in rev-vdW-DF2; 625 to 650 °C in r²SCAN+rVV10; 450 to 650 °C in optB88-vdW; 75 to 300 °C in RPBE. That rate is an upper bound, and the pressure can be several powers of ten off, so any etching, onset or end of growth there is unsure. Up to 400 °C the film is etched as PtO2 in only some functionals (100 to 400 °C in RPBE), so that may be their error. At 100 °C that gas's vapour pressure is about 1e-25 Pa in rev-vdW-DF2, 1e-36 Pa in r²SCAN+rVV10, 1e-27 Pa in optB88-vdW and 1e-5 Pa in RPBE. Near or below the simulated amounts of O*, DFT's layers rebuild the face or react, so their saturation is unsure, and a real face may go on reacting.", "rev-vdW-DF2": 398.0, "r²SCAN+rVV10": 423.0, "optB88-vdW": 348.0}, {"member": "O3 and then H2", "note": "None up to 923 K in RPBE. Perhaps lower in rev-vdW-DF2. At 225 °C rev-vdW-DF2 favours solid C after Pt(MeCp)(CH3)3, by 1.00 eV an atom; and PtO2 after O3, by 0.75 eV an atom. The model keeps such atoms on top, for another dose to remove, so a real film may be less pure, or that solid. The precursor's carbon has no sink in the model's main runs, so any that stays shuts the face, and limits the growth by assumption. A lack of deposition by the precursor alone, or a window's upper end, is therefore no sign that it's stable. In the other limit, if its carbon can also become graphite with no barrier, which may be too easy, the precursor alone first goes on depositing at 425 °C in rev-vdW-DF2. Only bare C atoms and chains become graphite, so any other fragments can jam the face, and delay that by over 100 K. PtO2 leaves as fast as its vapour pressure in the model allows at 425 to 650 °C in rev-vdW-DF2; 625 to 650 °C in r²SCAN+rVV10; 450 to 650 °C in optB88-vdW; 75 to 300 °C in RPBE. That rate is an upper bound, and the pressure can be several powers of ten off, so any etching, onset or end of growth there is unsure. Up to 400 °C the film is etched as PtO2 in only some functionals (100 to 400 °C in RPBE), so that may be their error. At 100 °C that gas's vapour pressure is about 1e-25 Pa in rev-vdW-DF2, 1e-36 Pa in r²SCAN+rVV10, 1e-27 Pa in optB88-vdW and 1e-5 Pa in RPBE.", "rev-vdW-DF2": 323.0, "r²SCAN+rVV10": 348.0, "optB88-vdW": 348.0}, {"member": "chd", "note": "None up to 923 K in rev-vdW-DF2, r²SCAN+rVV10, optB88-vdW and RPBE. The cycles already deposit from 423 K in rev-vdW-DF2 (solid C) and 423 K in optB88-vdW (solid C), and only the favouring of that solid keeps this from counting. How much of it would form wasn't calculated. The precursor's carbon has no sink in the model's main runs, so any that stays shuts the face, and limits the growth by assumption. A lack of deposition by the precursor alone, or a window's upper end, is therefore no sign that it's stable. In the other limit, if its carbon can also become graphite with no barrier, which may be too easy, the precursor alone first goes on depositing at 425 °C in rev-vdW-DF2. Only bare C atoms and chains become graphite, so any other fragments can jam the face, and delay that by over 100 K. "}]}, {"quantity": "the width of the film's window of self-limited growth up to 400 °C, in K (25 for each temperature in it)", "methods_and_checks": ["Our own mean-field simulations of thermal ALD on one face of the film, every 25 °C from 50 to 650 °C, with rate constants from plane-wave DFT: rev-vdW-DF2's structures and vibrations, and each functional's single points. Doses are 10 Pa of the precursor for 2 s and 100 Pa of each co-reactant for 10 s. optB88-vdW is close kin to rev-vdW-DF2, and RPBE has no dispersion, which can give a molecule a false barrier to landing. The model has only the film's own surface and buries free carbon only where a quantity says so, so it can miss the decomposition that ends a real window. It assumes that by-products never return, so that an uphill cycle can run, that a dose of Si or B limits itself, and that just one layer of a compound film can react in a cycle, and mixes freely. It also assumes that H and a co-reactant's own species don't crowd the precursor's, though in DFT's layers they do. Many windows rest on that, so a note gives rev-vdW-DF2's value with shared crowding where it differs. Each cycle has its own list of steps, whose choice can change a carbon-bearing precursor's growth hundreds of times, and decide whether there is any. A full layer can jam, since a step's products need their whole size in it, which can give a false lack of growth. Growth can be very sensitive to those sizes: making one residue 7% smaller cut one cycle's a hundredfold, and giving fragments that differ only in H their own sizes, in place of one, moved some onsets by over 200 K, in several functionals alike. Growth counts as the film's where it's near its composition, the precursor doesn't go on depositing with its residues, and no one foreign solid stays favoured, with over one atom a nm² of its foreign elements on the face, through all the doses (in unlimited growth, the precursor's) of the last cycle, or of most of the last ones where they swing. One usually is after some dose, so a real film may be impure. Growth doesn't count as self-limited where a longer dose of the precursor, or of a co-reactant with Al or Zn, was found to raise the deposit steeply, to several layers. All four functionals put every checked deposition from a halide, a carbonyl or RuO4 too far uphill, by about half of its enthalpy's mean size, so a lack of growth, or etching, may be false even where they agree. This model missed our pass mark against published processes (70% of each outcome right, and temperatures within 50 K, better than guessing their median and 75% in order). So did an earlier version, whose cases guided its changes. It ran at its own doses, on flat faces, and is fitted to no case, but wasn't built blind to any. Growth counted, self-limited or not, at any temperature that the paper tried, unless one foreign solid stayed favoured. The figures are rev-vdW-DF2's. Its new cases are too few for a pass. Of 6 processes that grew the metal, it grew it in 3, but all of those are just old cases with one more dose. In 6 that grew an oxide or a nitride, it grew no metal, but nothing else either. For 7 precursors, its temperatures of decomposition were a mean 219 K from the published ones (42% of the absolute temperature; +162 K with its sign), or 120 K (23%; +40 K) if their carbon can become graphite, against 85 K for guessing their median. Many of the published ones are only upper bounds, and one is disputed. On the old cases, which are no test of the changes, it grew the metal in 19 of the 24 that did (RPBE in 4, and rev-vdW-DF2 in 2 if every adsorbate crowds every other), and wrongly in 3 of the 11 that didn't. It was off by 78 K (16%; +58 K) in 18 lowest reported temperatures of growth, against 47 K for guessing, and by 267 K (50%; +255 K) in 8 of decomposition, or 126 K (24%; +37 K) with graphite, against 86 K. Temperatures outside 50 to 650 °C count as those ends, and without graphite 9 of the 15 precursors didn't decompose below 650 °C. Most of the processes that grew the metal burn the ligands of Ru, Rh or Ir, and none confirms the model's growth from a chloride, or of a silicide or an aluminide. The model also missed our pass mark on published processes for Co, Cu, Ni, Pt, W and four nitrides, with no silicide or aluminide among them. They were listed beforehand, but the model was then changed after runs on closely related cycles, and a few weren't calculated. In rev-vdW-DF2 it grew the metal in 13 of 15 that did (7 if every adsorbate crowds every other, and 4 in RPBE), though two of those were only a Cu precursor's own decomposition. The count stayed at 13 until more of nitrogen's steps were added, which made it 14, but that came after these results had been seen, so the gain is no test. It grew the metal in just 2 of 12 more that had been set aside as poorer tests. It grew a conducting nitride in 2 of 10 that did, and only from 450 °C. Of 28 that gave an oxide, another nitride or nothing, it wrongly grew the conductor in 11 (4 with that crowding), and nothing in 14. With O₂ or O₃ as the only co-reactant, all 12 processes of Co, Cu, Ni and W really gave oxides, but it gave the metal in 7. It was off by a mean 122 K (23% of the absolute temperature; +89 K with its sign) in 11 lowest reported temperatures of growth, most of all on the nitrides, against 79 K for guessing their median. In 11 temperatures of decomposition, many only bounds and none on Cu or Ni, it was off by 264 K (51%; +264 K), or 135 K (26%; +84 K) with graphite, against 66 K. Those figures count as 650 °C the 2 that didn't grow below that, and the 7 that didn't decompose (1 with graphite)."], "members": [{"member": "(CH3)2NNH2", "note": "The precursor's carbon has no sink in the model's main runs, so any that stays shuts the face, and limits the growth by assumption. A lack of deposition by the precursor alone, or a window's upper end, is therefore no sign that it's stable. In the other limit, if its carbon can also become graphite with no barrier, which may be too easy, the precursor alone first goes on depositing at 425 °C in rev-vdW-DF2. Only bare C atoms and chains become graphite, so any other fragments can jam the face, and delay that by over 100 K. ", "rev-vdW-DF2": 0.0, "r²SCAN+rVV10": 0.0, "optB88-vdW": 0.0, "RPBE": 0.0}, {"member": "(CH3)3CNH2", "note": "The precursor's carbon has no sink in the model's main runs, so any that stays shuts the face, and limits the growth by assumption. A lack of deposition by the precursor alone, or a window's upper end, is therefore no sign that it's stable. In the other limit, if its carbon can also become graphite with no barrier, which may be too easy, the precursor alone first goes on depositing at 425 °C in rev-vdW-DF2. Only bare C atoms and chains become graphite, so any other fragments can jam the face, and delay that by over 100 K.", "rev-vdW-DF2": 0.0, "r²SCAN+rVV10": 0.0, "optB88-vdW": 0.0, "RPBE": 0.0}, {"member": "CH3CH(CH3)OH", "note": "The precursor's carbon has no sink in the model's main runs, so any that stays shuts the face, and limits the growth by assumption. A lack of deposition by the precursor alone, or a window's upper end, is therefore no sign that it's stable. In the other limit, if its carbon can also become graphite with no barrier, which may be too easy, the precursor alone first goes on depositing at 425 °C in rev-vdW-DF2. Only bare C atoms and chains become graphite, so any other fragments can jam the face, and delay that by over 100 K.", "rev-vdW-DF2": 0.0, "r²SCAN+rVV10": 0.0, "optB88-vdW": 0.0, "RPBE": 0.0}, {"member": "CH3CH2I and then H2", "note": "The precursor's carbon has no sink in the model's main runs, so any that stays shuts the face, and limits the growth by assumption. A lack of deposition by the precursor alone, or a window's upper end, is therefore no sign that it's stable. In the other limit, if its carbon can also become graphite with no barrier, which may be too easy, the precursor alone first goes on depositing at 425 °C in rev-vdW-DF2. Only bare C atoms and chains become graphite, so any other fragments can jam the face, and delay that by over 100 K. ", "rev-vdW-DF2": 0.0, "optB88-vdW": 50.0, "RPBE": 0.0}, {"member": "CH3CH2OH", "note": "The precursor's carbon has no sink in the model's main runs, so any that stays shuts the face, and limits the growth by assumption. A lack of deposition by the precursor alone, or a window's upper end, is therefore no sign that it's stable. In the other limit, if its carbon can also become graphite with no barrier, which may be too easy, the precursor alone first goes on depositing at 425 °C in rev-vdW-DF2. Only bare C atoms and chains become graphite, so any other fragments can jam the face, and delay that by over 100 K.", "rev-vdW-DF2": 0.0, "r²SCAN+rVV10": 0.0, "optB88-vdW": 0.0, "RPBE": 0.0}, {"member": "CH3OH", "note": "The precursor's carbon has no sink in the model's main runs, so any that stays shuts the face, and limits the growth by assumption. A lack of deposition by the precursor alone, or a window's upper end, is therefore no sign that it's stable. In the other limit, if its carbon can also become graphite with no barrier, which may be too easy, the precursor alone first goes on depositing at 425 °C in rev-vdW-DF2. Only bare C atoms and chains become graphite, so any other fragments can jam the face, and delay that by over 100 K.", "rev-vdW-DF2": 0.0, "r²SCAN+rVV10": 0.0, "optB88-vdW": 0.0, "RPBE": 0.0}, {"member": "H2", "note": "The precursor's carbon has no sink in the model's main runs, so any that stays shuts the face, and limits the growth by assumption. A lack of deposition by the precursor alone, or a window's upper end, is therefore no sign that it's stable. In the other limit, if its carbon can also become graphite with no barrier, which may be too easy, the precursor alone first goes on depositing at 425 °C in rev-vdW-DF2. Only bare C atoms and chains become graphite, so any other fragments can jam the face, and delay that by over 100 K. ", "rev-vdW-DF2": 0.0, "r²SCAN+rVV10": 75.0, "optB88-vdW": 0.0, "RPBE": 0.0}, {"member": "H2O", "note": "The precursor's carbon has no sink in the model's main runs, so any that stays shuts the face, and limits the growth by assumption. A lack of deposition by the precursor alone, or a window's upper end, is therefore no sign that it's stable. In the other limit, if its carbon can also become graphite with no barrier, which may be too easy, the precursor alone first goes on depositing at 425 °C in rev-vdW-DF2. Only bare C atoms and chains become graphite, so any other fragments can jam the face, and delay that by over 100 K. At 450 °C in r²SCAN+rVV10 the cycles don't settle, but swing, and their mean is given. Such swings need the model's uniform layer, and may not be real.", "rev-vdW-DF2": 0.0, "r²SCAN+rVV10": 0.0, "optB88-vdW": 0.0, "RPBE": 0.0}, {"member": "H2O2", "note": "With shared crowding, 150 K. At 300 °C rev-vdW-DF2 favours solid C after Pt(MeCp)(CH3)3, by 0.99 eV an atom; and Pt3O4 after H2O2, by 0.27 eV an atom. The model keeps such atoms on top, for another dose to remove, so a real film may be less pure, or that solid. The precursor's carbon has no sink in the model's main runs, so any that stays shuts the face, and limits the growth by assumption. A lack of deposition by the precursor alone, or a window's upper end, is therefore no sign that it's stable. In the other limit, if its carbon can also become graphite with no barrier, which may be too easy, the precursor alone first goes on depositing at 425 °C in rev-vdW-DF2. Only bare C atoms and chains become graphite, so any other fragments can jam the face, and delay that by over 100 K. PtO2 leaves as fast as its vapour pressure in the model allows at 425 to 525 °C in rev-vdW-DF2; 625 to 650 °C in r²SCAN+rVV10; 450 to 600 °C in optB88-vdW. That rate is an upper bound, and the pressure can be several powers of ten off, so any etching, onset or end of growth there is unsure. Up to 400 °C the film is etched as PtO2 in only some functionals (225 to 400 °C in RPBE), so that may be their error. At 225 °C that gas's vapour pressure is about 1e-15 Pa in rev-vdW-DF2, 1e-23 Pa in r²SCAN+rVV10, 1e-16 Pa in optB88-vdW and 1e0 Pa in RPBE. Near or below the simulated amounts of O*, DFT's layers rebuild the face or react, so their saturation is unsure, and a real face may go on reacting.", "rev-vdW-DF2": 250.0, "r²SCAN+rVV10": 200.0, "optB88-vdW": 250.0, "RPBE": 0.0}, {"member": "HCHO", "note": "The precursor's carbon has no sink in the model's main runs, so any that stays shuts the face, and limits the growth by assumption. A lack of deposition by the precursor alone, or a window's upper end, is therefore no sign that it's stable. In the other limit, if its carbon can also become graphite with no barrier, which may be too easy, the precursor alone first goes on depositing at 425 °C in rev-vdW-DF2. Only bare C atoms and chains become graphite, so any other fragments can jam the face, and delay that by over 100 K.", "rev-vdW-DF2": 0.0, "r²SCAN+rVV10": 0.0, "optB88-vdW": 0.0, "RPBE": 0.0}, {"member": "HCOOH", "note": "The precursor's carbon has no sink in the model's main runs, so any that stays shuts the face, and limits the growth by assumption. A lack of deposition by the precursor alone, or a window's upper end, is therefore no sign that it's stable. In the other limit, if its carbon can also become graphite with no barrier, which may be too easy, the precursor alone first goes on depositing at 425 °C in rev-vdW-DF2. Only bare C atoms and chains become graphite, so any other fragments can jam the face, and delay that by over 100 K.", "rev-vdW-DF2": 0.0, "r²SCAN+rVV10": 0.0, "optB88-vdW": 0.0, "RPBE": 0.0}, {"member": "HI and then H2", "note": "The precursor's carbon has no sink in the model's main runs, so any that stays shuts the face, and limits the growth by assumption. A lack of deposition by the precursor alone, or a window's upper end, is therefore no sign that it's stable. In the other limit, if its carbon can also become graphite with no barrier, which may be too easy, the precursor alone first goes on depositing at 425 °C in rev-vdW-DF2. Only bare C atoms and chains become graphite, so any other fragments can jam the face, and delay that by over 100 K. At 350 °C in r²SCAN+rVV10 the cycles don't settle, but swing, and their mean is given. Such swings need the model's uniform layer, and may not be real.", "rev-vdW-DF2": 0.0, "r²SCAN+rVV10": 100.0, "optB88-vdW": 0.0, "RPBE": 0.0}, {"member": "N2H4", "note": "With shared crowding, 0 K. At 400 °C rev-vdW-DF2 favours solid C after Pt(MeCp)(CH3)3, by 0.91 eV an atom. The model keeps such atoms on top, for another dose to remove, so a real film may be less pure, or that solid. The precursor's carbon has no sink in the model's main runs, so any that stays shuts the face, and limits the growth by assumption. A lack of deposition by the precursor alone, or a window's upper end, is therefore no sign that it's stable. In the other limit, if its carbon can also become graphite with no barrier, which may be too easy, the precursor alone first goes on depositing at 425 °C in rev-vdW-DF2. Only bare C atoms and chains become graphite, so any other fragments can jam the face, and delay that by over 100 K. ", "rev-vdW-DF2": 50.0, "r²SCAN+rVV10": 50.0, "optB88-vdW": 0.0, "RPBE": 0.0}, {"member": "N2O", "note": "With shared crowding, 0 K. At 400 °C rev-vdW-DF2 favours solid C after Pt(MeCp)(CH3)3, by 0.92 eV an atom. The model keeps such atoms on top, for another dose to remove, so a real film may be less pure, or that solid. The precursor's carbon has no sink in the model's main runs, so any that stays shuts the face, and limits the growth by assumption. A lack of deposition by the precursor alone, or a window's upper end, is therefore no sign that it's stable. In the other limit, if its carbon can also become graphite with no barrier, which may be too easy, the precursor alone first goes on depositing at 425 °C in rev-vdW-DF2. Only bare C atoms and chains become graphite, so any other fragments can jam the face, and delay that by over 100 K.", "r²SCAN+rVV10": 0.0, "optB88-vdW": 50.0, "RPBE": 0.0}, {"member": "NH3", "note": "The precursor's carbon has no sink in the model's main runs, so any that stays shuts the face, and limits the growth by assumption. A lack of deposition by the precursor alone, or a window's upper end, is therefore no sign that it's stable. In the other limit, if its carbon can also become graphite with no barrier, which may be too easy, the precursor alone first goes on depositing at 425 °C in rev-vdW-DF2. Only bare C atoms and chains become graphite, so any other fragments can jam the face, and delay that by over 100 K. At 450 °C in r²SCAN+rVV10 the cycles don't settle, but swing, and their mean is given. Such swings need the model's uniform layer, and may not be real.", "rev-vdW-DF2": 0.0, "r²SCAN+rVV10": 0.0, "optB88-vdW": 0.0, "RPBE": 0.0}, {"member": "NH3 and then H2", "note": "At 400 °C rev-vdW-DF2 favours solid C after Pt(MeCp)(CH3)3, by 0.95 eV an atom; and C after NH3, by 0.06 eV an atom. The model keeps such atoms on top, for another dose to remove, so a real film may be less pure, or that solid. The precursor's carbon has no sink in the model's main runs, so any that stays shuts the face, and limits the growth by assumption. A lack of deposition by the precursor alone, or a window's upper end, is therefore no sign that it's stable. In the other limit, if its carbon can also become graphite with no barrier, which may be too easy, the precursor alone first goes on depositing at 425 °C in rev-vdW-DF2. Only bare C atoms and chains become graphite, so any other fragments can jam the face, and delay that by over 100 K. ", "r²SCAN+rVV10": 75.0, "optB88-vdW": 0.0, "RPBE": 0.0}, {"member": "O2", "note": "With shared crowding, 125 K. At 325 °C rev-vdW-DF2 favours solid C after Pt(MeCp)(CH3)3, by 0.99 eV an atom; and Pt3O4 after O2, by 0.10 eV an atom. The model keeps such atoms on top, for another dose to remove, so a real film may be less pure, or that solid. The precursor's carbon has no sink in the model's main runs, so any that stays shuts the face, and limits the growth by assumption. A lack of deposition by the precursor alone, or a window's upper end, is therefore no sign that it's stable. In the other limit, if its carbon can also become graphite with no barrier, which may be too easy, the precursor alone first goes on depositing at 425 °C in rev-vdW-DF2. Only bare C atoms and chains become graphite, so any other fragments can jam the face, and delay that by over 100 K. PtO2 leaves as fast as its vapour pressure in the model allows at 450 to 500 °C in optB88-vdW. That rate is an upper bound, and the pressure can be several powers of ten off, so any etching, onset or end of growth there is unsure. Up to 400 °C the film is etched as PtO2 in only some functionals (300 to 400 °C in RPBE), so that may be their error. At 300 °C that gas's vapour pressure is about 1e-11 Pa in rev-vdW-DF2, 1e-18 Pa in r²SCAN+rVV10, 1e-12 Pa in optB88-vdW and 1e2 Pa in RPBE.", "rev-vdW-DF2": 175.0, "r²SCAN+rVV10": 75.0, "optB88-vdW": 175.0, "RPBE": 0.0}, {"member": "O2 and then CH3OH", "note": "With shared crowding, 125 K. At 325 °C rev-vdW-DF2 favours solid C after Pt(MeCp)(CH3)3, by 0.99 eV an atom; and Pt3O4 after O2, by 0.10 eV an atom; and C after CH3OH, by 0.09 eV an atom. The model keeps such atoms on top, for another dose to remove, so a real film may be less pure, or that solid. Its outcome depends on steps whose tops weren't found. The precursor's carbon has no sink in the model's main runs, so any that stays shuts the face, and limits the growth by assumption. A lack of deposition by the precursor alone, or a window's upper end, is therefore no sign that it's stable. In the other limit, if its carbon can also become graphite with no barrier, which may be too easy, the precursor alone first goes on depositing at 425 °C in rev-vdW-DF2. Only bare C atoms and chains become graphite, so any other fragments can jam the face, and delay that by over 100 K. PtO2 leaves as fast as its vapour pressure in the model allows at 450 to 500 °C in optB88-vdW. That rate is an upper bound, and the pressure can be several powers of ten off, so any etching, onset or end of growth there is unsure. Up to 400 °C the film is etched as PtO2 in only some functionals (300 to 400 °C in RPBE), so that may be their error. At 300 °C that gas's vapour pressure is about 1e-11 Pa in rev-vdW-DF2, 1e-18 Pa in r²SCAN+rVV10, 1e-12 Pa in optB88-vdW and 1e2 Pa in RPBE.", "rev-vdW-DF2": 175.0, "r²SCAN+rVV10": 75.0, "optB88-vdW": 175.0, "RPBE": 0.0}, {"member": "O2 and then H2", "note": "With shared crowding, 175 K. At 300 °C rev-vdW-DF2 favours solid C after Pt(MeCp)(CH3)3, by 0.99 eV an atom; and Pt3O4 after O2, by 0.12 eV an atom. The model keeps such atoms on top, for another dose to remove, so a real film may be less pure, or that solid. The precursor's carbon has no sink in the model's main runs, so any that stays shuts the face, and limits the growth by assumption. A lack of deposition by the precursor alone, or a window's upper end, is therefore no sign that it's stable. In the other limit, if its carbon can also become graphite with no barrier, which may be too easy, the precursor alone first goes on depositing at 425 °C in rev-vdW-DF2. Only bare C atoms and chains become graphite, so any other fragments can jam the face, and delay that by over 100 K. PtO2 leaves as fast as its vapour pressure in the model allows at 450 to 500 °C in optB88-vdW. That rate is an upper bound, and the pressure can be several powers of ten off, so any etching, onset or end of growth there is unsure. Up to 400 °C the film is etched as PtO2 in only some functionals (325 to 400 °C in RPBE), so that may be their error. At 325 °C that gas's vapour pressure is about 1e-10 Pa in rev-vdW-DF2, 1e-17 Pa in r²SCAN+rVV10, 1e-11 Pa in optB88-vdW and 1e3 Pa in RPBE.", "rev-vdW-DF2": 250.0, "r²SCAN+rVV10": 175.0, "optB88-vdW": 175.0, "RPBE": 0.0}, {"member": "O2 and then NH3", "note": "At 350 °C rev-vdW-DF2 favours solid C after Pt(MeCp)(CH3)3, by 0.94 eV an atom; and Pt3O4 after O2, by 0.08 eV an atom. The model keeps such atoms on top, for another dose to remove, so a real film may be less pure, or that solid. The precursor's carbon has no sink in the model's main runs, so any that stays shuts the face, and limits the growth by assumption. A lack of deposition by the precursor alone, or a window's upper end, is therefore no sign that it's stable. In the other limit, if its carbon can also become graphite with no barrier, which may be too easy, the precursor alone first goes on depositing at 425 °C in rev-vdW-DF2. Only bare C atoms and chains become graphite, so any other fragments can jam the face, and delay that by over 100 K. PtO2 leaves as fast as its vapour pressure in the model allows at 450 to 500 °C in optB88-vdW. That rate is an upper bound, and the pressure can be several powers of ten off, so any etching, onset or end of growth there is unsure. Up to 400 °C the film is etched as PtO2 in only some functionals (325 and 400 °C in RPBE), so that may be their error. At 325 °C that gas's vapour pressure is about 1e-10 Pa in rev-vdW-DF2, 1e-17 Pa in r²SCAN+rVV10, 1e-11 Pa in optB88-vdW and 1e3 Pa in RPBE.", "rev-vdW-DF2": 150.0, "r²SCAN+rVV10": 125.0, "optB88-vdW": 175.0, "RPBE": 0.0}, {"member": "O3", "note": "With shared crowding, 150 K. At 275 °C rev-vdW-DF2 favours solid C after Pt(MeCp)(CH3)3, by 0.96 eV an atom; and PtO2 after O3, by 0.70 eV an atom. The model keeps such atoms on top, for another dose to remove, so a real film may be less pure, or that solid. Its outcome depends on steps whose tops weren't found. The precursor's carbon has no sink in the model's main runs, so any that stays shuts the face, and limits the growth by assumption. A lack of deposition by the precursor alone, or a window's upper end, is therefore no sign that it's stable. In the other limit, if its carbon can also become graphite with no barrier, which may be too easy, the precursor alone first goes on depositing at 425 °C in rev-vdW-DF2. Only bare C atoms and chains become graphite, so any other fragments can jam the face, and delay that by over 100 K. PtO2 leaves as fast as its vapour pressure in the model allows at 425 to 650 °C in rev-vdW-DF2; 625 to 650 °C in r²SCAN+rVV10; 450 to 650 °C in optB88-vdW; 75 to 300 °C in RPBE. That rate is an upper bound, and the pressure can be several powers of ten off, so any etching, onset or end of growth there is unsure. Up to 400 °C the film is etched as PtO2 in only some functionals (100 to 400 °C in RPBE), so that may be their error. At 100 °C that gas's vapour pressure is about 1e-25 Pa in rev-vdW-DF2, 1e-36 Pa in r²SCAN+rVV10, 1e-27 Pa in optB88-vdW and 1e-5 Pa in RPBE. Near or below the simulated amounts of O*, DFT's layers rebuild the face or react, so their saturation is unsure, and a real face may go on reacting.", "rev-vdW-DF2": 300.0, "r²SCAN+rVV10": 275.0, "optB88-vdW": 300.0, "RPBE": 0.0}, {"member": "O3 and then H2", "note": "At 225 °C rev-vdW-DF2 favours solid C after Pt(MeCp)(CH3)3, by 1.00 eV an atom; and PtO2 after O3, by 0.75 eV an atom. The model keeps such atoms on top, for another dose to remove, so a real film may be less pure, or that solid. The precursor's carbon has no sink in the model's main runs, so any that stays shuts the face, and limits the growth by assumption. A lack of deposition by the precursor alone, or a window's upper end, is therefore no sign that it's stable. In the other limit, if its carbon can also become graphite with no barrier, which may be too easy, the precursor alone first goes on depositing at 425 °C in rev-vdW-DF2. Only bare C atoms and chains become graphite, so any other fragments can jam the face, and delay that by over 100 K. PtO2 leaves as fast as its vapour pressure in the model allows at 425 to 650 °C in rev-vdW-DF2; 625 to 650 °C in r²SCAN+rVV10; 450 to 650 °C in optB88-vdW; 75 to 300 °C in RPBE. That rate is an upper bound, and the pressure can be several powers of ten off, so any etching, onset or end of growth there is unsure. Up to 400 °C the film is etched as PtO2 in only some functionals (100 to 400 °C in RPBE), so that may be their error. At 100 °C that gas's vapour pressure is about 1e-25 Pa in rev-vdW-DF2, 1e-36 Pa in r²SCAN+rVV10, 1e-27 Pa in optB88-vdW and 1e-5 Pa in RPBE.", "rev-vdW-DF2": 375.0, "r²SCAN+rVV10": 350.0, "optB88-vdW": 350.0, "RPBE": 0.0}, {"member": "chd", "note": "The precursor's carbon has no sink in the model's main runs, so any that stays shuts the face, and limits the growth by assumption. A lack of deposition by the precursor alone, or a window's upper end, is therefore no sign that it's stable. In the other limit, if its carbon can also become graphite with no barrier, which may be too easy, the precursor alone first goes on depositing at 425 °C in rev-vdW-DF2. Only bare C atoms and chains become graphite, so any other fragments can jam the face, and delay that by over 100 K. ", "rev-vdW-DF2": 0.0, "r²SCAN+rVV10": 0.0, "optB88-vdW": 0.0, "RPBE": 0.0}]}]}